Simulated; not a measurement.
{"formula": "CaLaIr", "space_group": "Pnma", "property": "plasma frequency and Fermi velocity", "method": {"name": "r²SCAN", "program": "The DFT code and BoltzTraP2 26.3.1", "known_error": "In our tests on 28 metals, its plasma frequencies missed the measured ones by 13% in the median and were mostly too high, most of all in the magnets Fe and FeSn, at 1.7 and 2.6 times the measured."}, "notes": ["BoltzTraP2 interpolated the bands from 780 irreducible k-points. The sums over the Fermi surface are at 300 K, without spin–orbit coupling. The plasma frequency is Drude's, unscreened. All electrons are taken to have one mean free path λ, which isn't calculated. Correlations that make electrons heavier are left out."], "structure": {"cell": {"a": 8.145, "b": 4.486, "c": 8.797}, "sites": [["Ca", "4c", 0.0179, 0.25, 0.1647], ["La", "4c", 0.1606, 0.25, 0.573], ["Ir", "4c", 0.2754, 0.25, 0.8928]], "relaxed_in": "r²SCAN", "starting_structure": "a guess, made by putting other elements into another crystal's structure, and relaxing or resizing it with learned potentials"}, "values": {"plasma_frequency_eV": 1.45, "rms_fermi_velocity_1e5_m_per_s": 2.57, "resistivity_times_mean_free_path_1e-16_ohm_m2": 65.4, "lowest_plasma_frequency_eV": 1.28, "highest_plasma_frequency_eV": 1.68, "resistivity_times_mean_free_path_along_best_axis_1e-16_ohm_m2": 51.0, "resistivity_times_mean_free_path_along_worst_axis_1e-16_ohm_m2": 79.6}, "ground_state": {"method": "r²SCAN", "program": "dft", "energy_above_hull_meV_per_atom": 16, "magnetic_order": "none"}, "notes_on_the_results": {"notes": ["The plasma frequency is 1.68 eV along a, 1.35 along b and 1.28 along c, with a root mean square of 1.45. On their own k-mesh, these sums have 0.33 states per eV and atom at the Fermi level.", "The resistivity times λ is 51.0 × 10⁻¹⁶ Ω m² along a, 73.0 along b and 79.6 along c, with a harmonic mean of 65.4."]}, "run_times": {"this_property": ["r²SCAN single point with band energies, 7 runs (12 atoms, 160 k-points): from 14 s (bands at 52 k-points) to 37 s (bands at 780 k-points) on 16 vCPUs (AMD EPYC), summing to 2.8 min.", "BoltzTraP2, band interpolation and Boltzmann transport, 4 runs (12 atoms, 8 bands): from 2 s (126 irreducible k-points) to 4 s (780 irreducible k-points) on 4 vCPUs (AMD EPYC), summing to 12 s.", "Together these used 45 vCPU-minutes."]}}